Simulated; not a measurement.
{"material": "amorphous Si₄₉Ta₃₃Mg₁₃Ti₅ oxide", "family": "silicate, aluminate and oxynitride glasses", "design": {"Al": 0, "Mg": 13, "Sr": 0, "La": 0, "Y": 0, "Sc": 0, "Ta": 33, "Ti": 5, "nitrogen": 0}, "nominal_atomic_percent": {"Si": 16.14, "Ta": 10.87, "Mg": 4.28, "Ti": 1.65, "O": 67.05}, "method": "One small cell of this glass, which a learned potential quenched from the melt. r²SCAN in the DFT code relaxed the atoms without spin, in a cell whose volume the potential had set, and HSE06 was run on the result. A gap lies between a cell's highest filled and lowest empty levels at Γ, so tail and defect states count. The formation energy is from the elements' crystals and O₂ and N₂ molecules, with no correction. The quench is many orders of magnitude faster than any real melt's, and the glass has no hydrogen or pores, so a deposited film may be denser or lighter. This composition may crystallise or unmix when it is really melted.", "check_against_measurements": "None of these values has been checked against measurements.", "atoms_in_the_cell": {"Mg": 4, "O": 52, "Si": 13, "Ta": 8, "Ti": 1}, "shows_crystalline_order": false, "formation_energy_ev_per_atom": -2.923, "r2scan_gap_ev": 3.264, "hse06_gap_ev": 4.382, "relaxation": {"converged": true, "steps": 6, "energy_change_ev": -0.29, "largest_force_left_ev_per_angstrom": 0.056}, "structure_from_the_learned_potential": {"cubic_cell_side_angstrom": 10.49, "positions_angstrom": {"Mg": [[0.608, 2.566, 8.962], [5.913, 4.024, 1.335], [3.068, 8.975, 6.661], [5.538, 7.747, 6.233]], "O": [[2.803, 9.233, 8.49], [1.468, 1.369, 4.618], [4.614, 9.25, 5.335], [8.124, 9.16, 9.1], [6.255, 2.254, 1.828], [9.578, 3.726, 9.446], [8.322, 6.686, 10.029], [9.454, 1.595, 5.491], [3.869, 2.523, 5.602], [6.298, 6.03, 2.406], [0.419, 5.556, 0.389], [5.623, 4.417, 5.886], [2.841, 5.843, 4.402], [8.748, 5.354, 2.146], [3.843, 6.233, 1.887], [4.218, 4.231, 0.181], [4.081, 2.856, 8.261], [10.148, 0.857, 7.974], [3.708, 7.082, 6.537], [5.708, 7.594, 0.344], [3.28, 1.645, 10.466], [9.719, 2.681, 2.664], [8.162, 8.134, 2.888], [2.367, 7.15, 10.157], [8.001, 4.408, 4.66], [0.248, 4.256, 5.069], [2.053, 3.847, 9.643], [4.991, 0.377, 3.199], [2.365, 9.65, 0.538], [2.721, 9.632, 3.603], [1.891, 1.154, 2.13], [6.939, 6.685, 5.24], [7.638, 0.441, 3.325], [7.397, 3.984, 10.443], [1.133, 6.457, 6.273], [2.153, 4.577, 2.127], [4.494, 4.057, 3.458], [6.705, 6.229, 7.946], [4.967, 8.326, 2.872], [1.265, 9.687, 6.2], [6.227, 2.288, 4.451], [0.125, 9.965, 3.342], [2.798, 4.591, 6.783], [9.693, 6.605, 4.449], [8.225, 1.468, 9.54], [1.748, 2.214, 7.235], [9.181, 5.542, 6.802], [0.696, 1.119, 10.272], [5.753, 8.61, 7.973], [9.121, 10.163, 0.96], [0.348, 8.927, 9.542], [7.495, 3.487, 7.795]], "Si": [[10.323, 5.748, 5.666], [3.141, 3.042, 6.937], [5.073, 3.32, 4.842], [3.326, 5.133, 3.071], [1.98, 8.72, 9.716], [2.676, 5.999, 6.025], [1.557, 0.259, 3.423], [5.251, 7.148, 1.838], [4.336, 9.535, 3.788], [2.051, 0.749, 0.592], [3.534, 3.06, 9.766], [8.07, 3.027, 9.261], [6.286, 1.34, 3.098]], "Ta": [[9.049, 5.206, 0.299], [2.293, 5.398, 0.375], [6.781, 7.789, 9.208], [7.303, 5.029, 6.639], [0.608, 0.864, 6.287], [9.407, 3.104, 4.335], [9.51, 10.363, 9.594], [7.96, 6.405, 3.605]], "Ti": [[8.913, 9.823, 2.688]]}}, "structure_relaxed_by_dft": {"cubic_cell_side_angstrom": 10.49, "positions_angstrom": {"Mg": [[0.627, 2.544, 8.974], [5.942, 4.048, 1.326], [2.952, 8.951, 6.575], [5.5, 7.786, 6.234]], "O": [[2.788, 9.183, 8.421], [1.521, 1.404, 4.63], [4.58, 9.262, 5.331], [8.137, 9.12, 9.107], [6.201, 2.257, 1.765], [9.617, 3.721, 9.441], [8.348, 6.63, 10.1], [9.448, 1.548, 5.446], [3.914, 2.511, 5.62], [6.278, 6.016, 2.408], [0.461, 5.532, 0.393], [5.644, 4.401, 5.892], [2.847, 5.826, 4.411], [8.744, 5.38, 2.172], [3.815, 6.217, 1.888], [4.24, 4.244, 0.185], [4.112, 2.874, 8.278], [10.182, 0.845, 7.995], [3.68, 7.084, 6.538], [5.674, 7.582, 0.341], [3.285, 1.655, 10.453], [9.59, 2.727, 2.657], [8.098, 8.172, 2.943], [2.407, 7.129, 10.136], [7.989, 4.444, 4.663], [0.229, 4.262, 5.004], [2.073, 3.865, 9.644], [4.967, 0.379, 3.167], [2.416, 9.651, 0.497], [2.695, 9.639, 3.62], [1.934, 1.16, 2.123], [6.942, 6.712, 5.293], [7.627, 0.475, 3.247], [7.443, 3.989, 10.454], [1.128, 6.45, 6.253], [2.135, 4.553, 2.145], [4.491, 4.042, 3.458], [6.756, 6.231, 7.999], [4.944, 8.315, 2.876], [1.144, 9.695, 6.149], [6.246, 2.294, 4.393], [0.102, 10.07, 3.353], [2.808, 4.579, 6.792], [9.67, 6.624, 4.45], [8.25, 1.461, 9.567], [1.787, 2.197, 7.255], [9.178, 5.52, 6.772], [0.699, 1.091, 10.288], [5.752, 8.569, 8.021], [9.116, 10.121, 0.964], [0.376, 8.951, 9.549], [7.529, 3.503, 7.816]], "Si": [[10.319, 5.73, 5.633], [3.173, 3.03, 6.952], [5.094, 3.311, 4.837], [3.317, 5.107, 3.087], [2.015, 8.716, 9.689], [2.672, 5.988, 6.031], [1.566, 0.307, 3.435], [5.236, 7.136, 1.845], [4.313, 9.538, 3.778], [2.075, 0.74, 0.586], [3.548, 3.079, 9.778], [8.118, 3.02, 9.278], [6.26, 1.346, 3.031]], "Ta": [[9.066, 5.166, 0.361], [2.31, 5.398, 0.401], [6.792, 7.785, 9.233], [7.311, 5.036, 6.663], [0.592, 0.891, 6.275], [9.348, 3.095, 4.339], [9.531, 10.346, 9.597], [7.941, 6.463, 3.647]], "Ti": [[8.916, 9.856, 2.687]]}}, "run_times": ["a learned potential's quench at 7 K/ps in LAMMPS, 4 melts to a run, 4 runs (399 to 401 atoms): 4,352 to 4,411 s each on 4 vCPUs (AMD EPYC).", "a learned potential's quench of 6 small cells in LAMMPS (79 atoms): 252 s on 4 vCPUs (AMD EPYC).", "r²SCAN relaxation, 6 runs (78 to 83 atoms): 34 to 137 s each on 16 vCPUs (AMD EPYC, Intel Xeon).", "r²SCAN single point, 6 runs (78 to 83 atoms): 6 to 26 s each on 16 vCPUs (AMD EPYC, Intel Xeon).", "HSE06 single point, 6 runs (78 to 83 atoms): 13 to 62 s each on 16 vCPUs (AMD EPYC, Intel Xeon)."]}